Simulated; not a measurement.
{"series": "Wet etching by F⁻, with 2 further water molecules: MO₂(OH)–OMO₂OH", "what_changes": "the element M", "about": "These values are gathered from the members' own records, and the series may have further members that aren't given here. A pair of members is compared in the methods that have both. The methods disagree on it if two put it in opposite orders, each by more than any stated margin, and it's otherwise too close to tell if one is within that margin. Signs are counted likewise. A percentage is null where the mean size is within the margin. Agreement between methods doesn't show that they're right.", "quantities": [{"quantity": "the free-energy barrier at 25 °C, in kJ/mol, as the largest rise from the separate reactants, their complex or an intermediate", "methods_and_checks": ["Each cluster is a free molecule, whose name gives the bond that breaks after a dash, or as atoms 1 and 2 of its SMILES, and one step's rate isn't a film's etch rate. The functionals' values are def2-TZVPD single points by PySCF 2.15.1, in SMD water unless another continuum is named, on B3LYP-D4's structures, which a learned potential proposed, and with B3LYP-D4's vibrations. Any CCSD(T) is Psi4 1.11's DLPNO, with MP2's correction to the basis limit and ωB97M-V's solvation. The separate reactants are the cluster alone, and the etchant with its waters, each at 1 mol/L but for water, which is pure. Every method's barrier is along the path whose top is the lowest found by ωB97M-V, though it may start from a minimum beside that path, and every method's highest free energy is on that same path, which needn't be the lowest by the other methods. These calculations missed their check against measurements. ωB97M-V's barriers are 13 kJ/mol (17%) off on average for molecules in water, and order 49 of 53 clearly different pairs rightly, but its differences are about as far off as the measured ones are large. Against films' etch rates it's 27 kJ/mol (30%) off for Si, Ge and their compounds, and 44 (54%) too low for metals' oxides. It orders only 24 of 35 clear pairs of films rightly, and wrongly makes nitride faster than silica in dilute HF, and Ge slower than Si in H₂O₂.", "A metal starts with at most four neighbours here, fewer than it has in many solids, and so may react far more easily than its film. Its levels include its uptake of water, which is taken to be fast, so they aren't like for like with a nonmetal's. It can take up only the case's own few waters, which it shares with any second metal, so it may still have too few."], "members": [{"member": "MoO₂(OH)–OMoO₂OH", "note": "Binding first.", "ωB97M-V": 46.0, "PBE0-D3(BJ)": 27.8, "r²SCAN-D4": 30.5, "LC-ωPBE-D3(BJ)": 41.8, "ωB97M-V in C-PCM": 50.6}, {"member": "WO₂(OH)–OWO₂OH", "note": "Binding first.", "ωB97M-V": 37.4, "PBE0-D3(BJ)": 33.3, "r²SCAN-D4": 29.0, "LC-ωPBE-D3(BJ)": 35.4, "ωB97M-V in C-PCM": 33.8}], "agreement": {"margin": 4.0, "all methods": {"on_each_member's_sign": {"agree": 2, "disagree": 0}, "on_each_pair's_order": {"agree": 0, "disagree": 1}}, "PBE0-D3(BJ) against ωB97M-V": {"on_each_member's_sign": {"agree": 2, "disagree": 0}, "on_each_pair's_order": {"agree": 0, "disagree": 1}, "mean_difference": -11.2, "mean_absolute_difference_as_percent_of_the_mean_size": 26.7, "mean_absolute_difference_in_changes_between_members_as_percent_of_their_mean_size": 164.0}, "r²SCAN-D4 against ωB97M-V": {"on_each_member's_sign": {"agree": 2, "disagree": 0}, "on_each_pair's_order": {"agree": 0, "disagree": 0, "too_close_to_tell": 1}, "mean_difference": -11.9, "mean_absolute_difference_as_percent_of_the_mean_size": 28.7, "mean_absolute_difference_in_changes_between_members_as_percent_of_their_mean_size": 82.6}, "LC-ωPBE-D3(BJ) against ωB97M-V": {"on_each_member's_sign": {"agree": 2, "disagree": 0}, "on_each_pair's_order": {"agree": 1, "disagree": 0}, "mean_difference": -3.1, "mean_absolute_difference_as_percent_of_the_mean_size": 7.4, "mean_absolute_difference_in_changes_between_members_as_percent_of_their_mean_size": 25.6}, "ωB97M-V in C-PCM against ωB97M-V": {"on_each_member's_sign": {"agree": 2, "disagree": 0}, "on_each_pair's_order": {"agree": 1, "disagree": 0}, "mean_difference": 0.5, "mean_absolute_difference_as_percent_of_the_mean_size": 9.8, "mean_absolute_difference_in_changes_between_members_as_percent_of_their_mean_size": 95.3}}}, {"quantity": "the path's highest free energy above the separate reactants at 25 °C, in kJ/mol", "methods_and_checks": ["Each cluster is a free molecule, whose name gives the bond that breaks after a dash, or as atoms 1 and 2 of its SMILES, and one step's rate isn't a film's etch rate. The functionals' values are def2-TZVPD single points by PySCF 2.15.1, in SMD water unless another continuum is named, on B3LYP-D4's structures, which a learned potential proposed, and with B3LYP-D4's vibrations. Any CCSD(T) is Psi4 1.11's DLPNO, with MP2's correction to the basis limit and ωB97M-V's solvation. The separate reactants are the cluster alone, and the etchant with its waters, each at 1 mol/L but for water, which is pure. Every method's barrier is along the path whose top is the lowest found by ωB97M-V, though it may start from a minimum beside that path, and every method's highest free energy is on that same path, which needn't be the lowest by the other methods. These calculations missed their check against measurements. ωB97M-V's barriers are 13 kJ/mol (17%) off on average for molecules in water, and order 49 of 53 clearly different pairs rightly, but its differences are about as far off as the measured ones are large. Against films' etch rates it's 27 kJ/mol (30%) off for Si, Ge and their compounds, and 44 (54%) too low for metals' oxides. It orders only 24 of 35 clear pairs of films rightly, and wrongly makes nitride faster than silica in dilute HF, and Ge slower than Si in H₂O₂.", "A metal starts with at most four neighbours here, fewer than it has in many solids, and so may react far more easily than its film. Its levels include its uptake of water, which is taken to be fast, so they aren't like for like with a nonmetal's. It can take up only the case's own few waters, which it shares with any second metal, so it may still have too few."], "members": [{"member": "MoO₂(OH)–OMoO₂OH", "ωB97M-V": -16.6, "PBE0-D3(BJ)": -28.8, "r²SCAN-D4": -41.3, "LC-ωPBE-D3(BJ)": -14.4, "ωB97M-V in C-PCM": -45.1}, {"member": "WO₂(OH)–OWO₂OH", "ωB97M-V": -47.8, "PBE0-D3(BJ)": -38.1, "r²SCAN-D4": -58.2, "LC-ωPBE-D3(BJ)": -43.9, "ωB97M-V in C-PCM": -90.6}], "agreement": {"margin": 4.0, "all methods": {"on_each_member's_sign": {"agree": 2, "disagree": 0}, "on_each_pair's_order": {"agree": 1, "disagree": 0}}, "PBE0-D3(BJ) against ωB97M-V": {"on_each_member's_sign": {"agree": 2, "disagree": 0}, "on_each_pair's_order": {"agree": 1, "disagree": 0}, "mean_difference": -1.25, "mean_absolute_difference_as_percent_of_the_mean_size": 34.0, "mean_absolute_difference_in_changes_between_members_as_percent_of_their_mean_size": 70.2}, "r²SCAN-D4 against ωB97M-V": {"on_each_member's_sign": {"agree": 2, "disagree": 0}, "on_each_pair's_order": {"agree": 1, "disagree": 0}, "mean_difference": -17.6, "mean_absolute_difference_as_percent_of_the_mean_size": 54.5, "mean_absolute_difference_in_changes_between_members_as_percent_of_their_mean_size": 45.8}, "LC-ωPBE-D3(BJ) against ωB97M-V": {"on_each_member's_sign": {"agree": 2, "disagree": 0}, "on_each_pair's_order": {"agree": 1, "disagree": 0}, "mean_difference": 3.05, "mean_absolute_difference_as_percent_of_the_mean_size": 9.5, "mean_absolute_difference_in_changes_between_members_as_percent_of_their_mean_size": 5.4}, "ωB97M-V in C-PCM against ωB97M-V": {"on_each_member's_sign": {"agree": 2, "disagree": 0}, "on_each_pair's_order": {"agree": 1, "disagree": 0}, "mean_difference": -35.6, "mean_absolute_difference_as_percent_of_the_mean_size": 110.7, "mean_absolute_difference_in_changes_between_members_as_percent_of_their_mean_size": 45.8}}}]}